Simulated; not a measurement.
{"formula": "ZnCm2(SO4)2(TeO3)2", "space_group": "P-1", "property": "altermagnetism and spin splitting", "method": {"name": "r²SCAN", "program": "dft", "known_error": "Its classing of a given order agreed with a second analysis for all 137 antiferromagnets in our tests, so it is as sure as the calculated order and structure."}, "notes": ["These values belong to the calculated collinear order, which may well not be the real one, and another order would have others.", "The values leave out spin–orbit coupling.", "The remaining notes are on the crystal's structure and ground state.", "Nearly all the compounds of Cm from which the hull is built are copies of like elements' compounds, so a missing competing phase is likelier than usual.", "The gap in r²SCAN is typically 20 to 30% too narrow, by our tests.", "With spin–orbit coupling a gap in r²SCAN is usually too narrow, so it needn't be nearer the real one than the gap without.", "r²SCAN can choose the wrong magnetic order, or give one to a crystal that really has none."], "values": {"is_altermagnet": false, "largest_spin_moment_within_a_sphere_μB": 6.43}, "structure": {"cell": {"a": 5.328, "b": 7.966, "c": 8.228, "alpha": 64.04, "beta": 73.13, "gamma": 85.75}, "sites": [["Zn", "1a", 0, 0, 0], ["Cm", "2i", 0.0846, 0.2511, 0.5164], ["Te", "2i", 0.4828, 0.7323, 0.1556], ["S", "2i", 0.2322, 0.7516, 0.7551], ["O", "2i", 0.1005, 0.5915, 0.7615], ["O", "2i", 0.1234, 0.7746, 0.9294], ["O", "2i", 0.1822, 0.9192, 0.5902], ["O", "2i", 0.251, 0.9243, 0.1604], ["O", "2i", 0.2567, 0.5653, 0.3889], ["O", "2i", 0.2814, 0.191, 0.7556], ["O", "2i", 0.4833, 0.2715, 0.2755]], "relaxed_in": "r²SCAN", "starting_structure": "a guess, made by putting other elements into another crystal's structure, with its cell estimated from like compounds, by learned potentials and a fit to DFT's volumes"}, "ground_state": {"method": "r²SCAN", "program": "dft", "energy_above_hull_meV_per_atom": 0, "magnetic_order": "antiferromagnetic"}, "notes_on_the_results": {"notes": ["In the calculated order, spins are opposed in all of the Cm–Cm pairs at 3.91 Å and in all at 4.30 Å. The real crystal's pattern can be another.", "It isn't an altermagnet, since an inversion takes one spin's atoms to the other's, which makes the two spins' bands the same at every k-point. None of the orders that were searched is one."]}}